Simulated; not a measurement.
{"formula": "Mg13Ga16", "space_group": "I-43m", "property": "plasma frequency and Fermi velocity", "method": {"name": "r²SCAN", "program": "The DFT code and BoltzTraP2 26.3.1", "known_error": "In our tests on 28 metals, its plasma frequencies missed the measured ones by 13% in the median and were mostly too high, most of all in the magnets Fe and FeSn, at 1.7 and 2.6 times the measured."}, "notes": ["BoltzTraP2 interpolated the bands from 1925 irreducible k-points. The sums over the Fermi surface are at 300 K, without spin–orbit coupling. The plasma frequency is Drude's, unscreened. All electrons are taken to have one mean free path λ, which isn't calculated. Correlations that make electrons heavier are left out."], "structure": {"cell": {"a": 10.307}, "sites": [["Mg", "2a", 0, 0, 0], ["Mg", "24g", 0.1431, 0.1431, 0.4443], ["Ga", "8c", 0.1616, 0.1616, 0.1616], ["Ga", "24g", 0.0906, 0.0906, 0.7207]], "relaxed_in": "r²SCAN", "starting_structure": "a guess, made by putting other elements into another crystal's structure, and relaxing or resizing it with learned potentials"}, "values": {"plasma_frequency_eV": 3.82, "rms_fermi_velocity_1e5_m_per_s": 5.47, "resistivity_times_mean_free_path_1e-16_ohm_m2": 20.5}, "ground_state": {"method": "r²SCAN", "program": "dft", "energy_above_hull_meV_per_atom": 85, "magnetic_order": "none"}, "notes_on_the_results": {"notes": ["On their own k-mesh, these sums have 0.35 states per eV and atom at the Fermi level."]}, "run_times": {"this_property": ["r²SCAN single point with band energies, 14 runs (29 atoms, 5×5×5 k-mesh): from 8 s (bands at 16 k-points) to 9.7 min (bands at 962 k-points) on 16 vCPUs, summing to 43 min.", "BoltzTraP2, band interpolation and Boltzmann transport, 7 runs (29 atoms): from 3 s (10 bands, 29 irreducible k-points) to 54 s (10 bands, 1,925 irreducible k-points) on 4 vCPUs (AMD EPYC), summing to 95 s.", "Together these used 12 vCPU-hours."]}}